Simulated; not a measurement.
{"formula": "RhIr3Si4", "space_group": "Pm", "property": "Bader charges", "method": {"name": "r²SCAN, with Bader's analysis of the density", "program": "our DFT code", "known_error": "In our tests on over 100 crystals, our DFT code's and VASP's mean charges of an element differed by 0.01 e in the median, and by about 0.3 e at most, in perchlorates, where our DFT code's match a calculation with all the electrons."}, "notes": ["Sites are numbered by element in the order of the structure's list, and are given only where an element's atoms differ by 0.05 e or more.", "A Bader charge is not an oxidation state: in a salt it's usually smaller, and in an alloy it also counts how the atoms share the space.", "Our own script averages the atoms' charges, and gives any maximum of the density on a bond between two like atoms of a non-metal or metalloid to those atoms.", "Electrons between the atoms, as in an electride, count as an atom's unless the density has a maximum there.", "The values leave out spin–orbit coupling."], "caution": "The crystal's structure or ground state is in some doubt; see the notes after the results.", "structure": {"cell": {"a": 5.558, "b": 3.175, "c": 6.333, "beta": 89.92}, "sites": [["Rh", "1a", 0, 0, 0], ["Ir", "1a", 0.5006, 0, 0.0891], ["Ir", "1b", -0.0013, 0.5, 0.591], ["Ir", "1b", 0.499, 0.5, 0.4991], ["Si", "1a", 0.1818, 0, 0.3529], ["Si", "1a", 0.6827, 0, 0.7359], ["Si", "1b", 0.3158, 0.5, 0.8549], ["Si", "1b", 0.8178, 0.5, 0.2323]], "relaxed_in": "r²SCAN", "starting_structure": "a guess, made by putting other elements into another crystal's structure, and relaxing or resizing it with learned potentials"}, "values": {"mean_charges_e": {"Rh": -0.78, "Ir": -1.3, "Si": 1.17}, "charges_of_unlike_sites_e": {"Ir1": -1.35, "Ir2": -1.27, "Ir3": -1.27, "Si1": 1.17, "Si2": 1.22, "Si3": 1.22, "Si4": 1.05}, "mean_basin_volumes_Å3": {"Rh": 16.4, "Ir": 19.2, "Si": 9.4}}, "ground_state": {"method": "r²SCAN", "program": "our DFT code", "energy_above_hull_meV_per_atom": 0, "magnetic_order": "ferrimagnetic", "kind_of_order_is_decided_in_this_method": false}, "notes_on_the_results": {"notes": ["The remaining notes are on the crystal's structure and ground state.", "DFT often gives a metal weak moments that the real one lacks, so this one's may not be real."]}, "run_times": {"this_property": ["Our DFT code, r²SCAN single point with Bader charges (8 atoms, 792 k-points, spin-polarised): 59 s on 16 vCPUs (AMD EPYC)."]}}